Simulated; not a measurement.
{"material": "P4₂/mnm TiO₂(100) on Fm-3m RbCl(100)", "family": "junctions of semiconductors and insulators", "design": {"substrate": "RbCl", "film": "TiO2", "fit": 1}, "method": "One abrupt interface between two stoichiometric slabs in vacuum, at 0 K, with the film strained to the substrate. Indices are on the axes of each space group's standard setting. Each crystal was relaxed beforehand in r²SCAN+rVV10 in VASP. The learned potential PET-MAD ranked its faces and endings, and with D3 chose the arrangement, and but for magnetic metals and some other magnets set the film's thinning and inner displacements and each slab's far face, which DFT holds as they are. r²SCAN+rVV10 in our DFT code (PAW, 480 eV, dipole correction) relaxed up to 6 Å on each side of the interface, and the same atoms of each slab alone, for up to three pairs of endings. The values are those of the pair with the highest work of separation less the cost of its two cuts, which is the potential's less what the bare slabs gain in DFT. Band edges are those of the unstrained bulk crystals in HSE06, plus any spin–orbit shift from r²SCAN in VASP, lined up by the atoms' potentials in each slab's middle, and followed to the interface along any field there.", "check_against_measurements": {"summary": "The valence offsets were compared with published measurements on 103 pairs, whatever face was measured, and the conduction offsets on 40, many of them derived from measured gaps. They were 0.91 and 0.93 eV off (root mean square). Half of the valence offsets were within 0.38 eV, but 19 missed by over 1 eV, and the worst by 3.9 eV. Sorted afterwards, those with a face that is said to be made neutral by a partly filled plane, or with a warning of a field, did no better than predicting no change, and those with a gap of over 6 eV were about 1.2 eV off. The work and the dipole are unchecked. About a fifth of the library was added after this comparison: most of its magnets, ordered alloys and semimetals, every crystal of over 24 atoms, and those with Pr, Nd or a noble gas.", "properties": {"valence offset": {"bar": "missed, with a mean error in a change of 0.92 eV, against a bar of 0.35 and 1.76 for predicting no change", "least_change_taken_as_resolved": "0.95 eV"}, "conduction offset": {"bar": "missed, with a mean error in a change of 0.70 eV, against a bar of 0.35 and 1.42 for predicting no change", "least_change_taken_as_resolved": "0.95 eV"}}}, "known_limit": "Our DFT code often warns that a k-mesh, which is shifted off Γ, lacks the crystal's symmetry. For 107 bulk crystals with that warning, the HSE06 gaps were within 0.1 eV of VASP's. Its effect on the slabs is untested.", "warnings": ["Nothing tests how far the two crystals would react in time, or whether this interface could be grown. Other faces, endings or oxygen contents can give very different values."], "substrate": {"formula": "RbCl", "space_group": "Fm-3m", "lattice_lengths_A": [6.553, 6.553, 6.553], "face": "(100)", "cells_in_the_ending": 1, "outer_planes_before_relaxing": "RbCl, RbCl at 3.3 Å", "on_the_relaxed_bare_face": "each element's outermost atom lies at a depth of 0.0 Å for Cl and 0.0 Å for Rb", "hse06_gap_eV": 6.29, "r2scan_rvv10_gap_without_spin_orbit_coupling_eV": 5.52, "spin_orbit_coupling_included": true, "bare_ionisation_energy_eV": 6.94, "bare_electron_affinity_eV": 0.65}, "film": {"formula": "TiO2", "space_group": "P4_2/mnm", "lattice_lengths_A": [4.587, 4.587, 2.957], "face": "(100)", "cells_in_the_ending": 1, "outer_planes_before_relaxing": "O, Ti at 0.9 Å, O at 1.8 Å, O at 2.3 Å", "on_the_relaxed_bare_face": "each element's outermost atom lies at a depth of 0.0 Å for O and 0.9 Å for Ti", "note": "The lattice lengths are the unstrained crystal's, and the bare levels the strained film's.", "hse06_gap_eV": 3.37, "r2scan_rvv10_gap_without_spin_orbit_coupling_eV": 2.21, "spin_orbit_coupling_included": false, "bare_ionisation_energy_eV": 8.28, "bare_electron_affinity_eV": 4.91}, "fit": "3 cells of TiO₂(100) on 2 of RbCl(100), with [010] along [011], in 42.9 Å² and 96 atoms; the film is strained by +4.5% and +1.0% in the plane and −3.0% along its normal", "values": {"valence_offset_eV": -0.48, "conduction_offset_eV": -3.4, "work_of_separation_J_per_m2": 0.31, "shortest_distance_across_A": 2.79, "interface_dipole_eV": 0.86, "alignment": "staggered (type II), with the lower conduction edge in TiO₂ and the higher valence edge in RbCl"}, "standard_errors": {}, "definitions": {"valence_offset_eV": "The film's valence edge less the substrate's.", "conduction_offset_eV": "The film's conduction edge less the substrate's.", "work_of_separation_J_per_m2": "The energy to part the interface into two relaxed slabs, with the film still strained.", "shortest_distance_across_A": "The shortest distance between an atom of the substrate and one of the film.", "interface_dipole_eV": "How far joining raises the film's levels against the substrate's, from where a common vacuum level puts them."}, "search": ["the learned potential PET-MAD, with D3's dispersion, relaxed 32 placings, and has a work of separation of 0.42 J/m² for this one", "RbCl ends, before relaxing and in one cell of its face, in RbCl, RbCl at 3.3 Å", "TiO₂ ends, before relaxing and in one cell of its face, in O, Ti at 0.9 Å, O at 1.8 Å, O at 2.3 Å"], "other_endings": [], "bonding": "shortest distance across 2.79 Å (O–Rb, the film's atom first); contacts within 1.17 times their covalent radii and 0.7 Å of both atoms' shortest: O–Rb 7.0 per nm² at 2.79–3.06 Å, Ti–Rb 2.3 per nm² at 3.70 Å", "structure": {"cell_A": [[4.634, 0.0, 0.0], [0.0, 9.268, 0.0], [0.0, 0.0, 50.4]], "symbols": "Rb Cl Rb Cl Rb Cl Rb Cl Rb Cl Rb Cl Rb Cl Rb Cl Rb Cl Rb Cl Rb Cl Rb Cl O Ti O O Ti O O Ti O O Ti O O Ti O O Ti O O Ti O O Ti O O Ti O O Ti O O Ti O O Ti O O Ti O O Ti O O Ti O O Ti O O Ti O O Ti O O Ti O O Ti O O Ti O O Ti O O Ti O O Ti O", "substrate_atoms": 24, "positions_from_the_learned_potential_A": [[2.31, 2.32, 6.98], [4.63, 0.0, 6.98], [0.01, 0.01, 10.24], [2.32, 2.32, 10.23], [2.32, 2.32, 13.52], [0.0, 0.0, 13.52], [0.0, 0.0, 16.8], [2.32, 2.32, 16.8], [2.33, 2.28, 20.15], [0.02, 9.25, 20.05], [0.02, 9.22, 23.45], [2.37, 2.3, 23.36], [2.31, 6.95, 6.98], [4.63, 4.64, 6.98], [0.01, 4.64, 10.24], [2.32, 6.96, 10.23], [2.32, 6.95, 13.52], [0.0, 4.63, 13.52], [0.0, 4.63, 16.8], [2.32, 6.95, 16.8], [2.34, 6.93, 20.15], [0.02, 4.61, 20.0], [0.02, 4.59, 23.27], [2.37, 6.89, 23.35], [2.92, 3.01, 43.42], [3.39, 4.55, 42.49], [4.59, 3.02, 41.67], [2.16, 4.56, 41.17], [1.13, 3.02, 40.27], [0.36, 4.56, 39.39], [2.69, 3.02, 38.95], [3.5, 4.56, 38.05], [4.37, 3.02, 37.15], [2.06, 4.56, 36.71], [1.18, 3.01, 35.82], [0.31, 4.55, 34.92], [2.62, 3.01, 34.49], [3.5, 4.56, 33.59], [4.37, 3.02, 32.7], [2.06, 4.56, 32.26], [1.18, 3.01, 31.37], [0.38, 4.56, 30.45], [2.69, 3.02, 30.01], [3.46, 4.55, 29.13], [4.5, 3.01, 28.23], [2.3, 4.57, 27.72], [1.09, 2.99, 26.91], [0.62, 4.56, 25.99], [2.92, 6.1, 43.42], [3.39, 7.64, 42.49], [4.59, 6.11, 41.67], [2.16, 7.65, 41.17], [1.13, 6.11, 40.27], [0.36, 7.65, 39.39], [2.69, 6.11, 38.95], [3.5, 7.65, 38.05], [4.37, 6.11, 37.15], [2.06, 7.65, 36.71], [1.18, 6.1, 35.82], [0.31, 7.64, 34.92], [2.62, 6.1, 34.49], [3.5, 7.65, 33.59], [4.37, 6.11, 32.7], [2.06, 7.65, 32.26], [1.18, 6.1, 31.37], [0.37, 7.65, 30.46], [2.69, 6.1, 30.01], [3.46, 7.64, 29.16], [4.5, 6.11, 28.23], [2.29, 7.64, 27.73], [1.09, 6.12, 26.91], [0.58, 7.68, 26.01], [2.92, 9.19, 43.42], [3.39, 1.46, 42.49], [4.59, 9.2, 41.67], [2.16, 1.47, 41.17], [1.13, 9.2, 40.27], [0.36, 1.47, 39.39], [2.69, 9.2, 38.95], [3.5, 1.47, 38.05], [4.37, 9.2, 37.15], [2.06, 1.47, 36.71], [1.18, 9.19, 35.82], [0.31, 1.46, 34.92], [2.62, 9.19, 34.49], [3.5, 1.47, 33.59], [4.37, 9.2, 32.7], [2.06, 1.47, 32.26], [1.18, 9.19, 31.37], [0.37, 1.47, 30.46], [2.67, 9.19, 30.01], [3.46, 1.47, 29.16], [4.49, 9.19, 28.27], [2.29, 1.49, 27.73], [1.09, 9.19, 26.98], [0.57, 1.43, 26.01]], "relaxed_positions_A": [[2.31, 2.32, 6.98], [4.63, 0.0, 6.98], [0.01, 0.01, 10.24], [2.32, 2.32, 10.23], [2.32, 2.32, 13.52], [0.0, 0.0, 13.52], [0.0, 0.0, 16.8], [2.32, 2.32, 16.8], [2.34, 2.3, 20.13], [0.02, 9.25, 20.13], [0.01, 9.23, 23.41], [2.37, 2.34, 23.51], [2.31, 6.95, 6.98], [4.63, 4.64, 6.98], [0.01, 4.64, 10.24], [2.32, 6.96, 10.23], [2.32, 6.95, 13.52], [0.0, 4.63, 13.52], [0.0, 4.63, 16.8], [2.32, 6.95, 16.8], [2.34, 6.94, 20.11], [0.02, 4.61, 20.03], [0.02, 4.61, 23.22], [2.37, 6.87, 23.46], [2.94, 3.01, 43.37], [3.4, 4.55, 42.44], [4.61, 3.02, 41.62], [2.17, 4.56, 41.12], [1.14, 3.01, 40.22], [0.38, 4.56, 39.34], [2.71, 3.02, 38.9], [3.51, 4.55, 37.99], [4.39, 3.02, 37.1], [2.07, 4.56, 36.66], [1.2, 3.01, 35.77], [0.32, 4.55, 34.87], [2.64, 3.01, 34.44], [3.51, 4.55, 33.54], [4.39, 3.02, 32.65], [2.07, 4.56, 32.21], [1.2, 3.01, 31.32], [0.38, 4.56, 30.42], [2.69, 3.02, 29.96], [3.48, 4.55, 29.05], [4.51, 3.01, 28.19], [2.28, 4.56, 27.68], [1.09, 2.99, 26.84], [0.59, 4.56, 25.96], [2.94, 6.1, 43.37], [3.4, 7.64, 42.44], [4.61, 6.11, 41.62], [2.17, 7.65, 41.12], [1.14, 6.1, 40.22], [0.38, 7.65, 39.34], [2.71, 6.1, 38.9], [3.51, 7.64, 37.99], [4.39, 6.11, 37.1], [2.07, 7.65, 36.66], [1.2, 6.1, 35.77], [0.32, 7.64, 34.87], [2.64, 6.1, 34.44], [3.51, 7.64, 33.54], [4.39, 6.11, 32.65], [2.07, 7.65, 32.21], [1.2, 6.1, 31.32], [0.37, 7.65, 30.42], [2.69, 6.1, 29.97], [3.46, 7.63, 29.1], [4.5, 6.11, 28.19], [2.28, 7.64, 27.69], [1.09, 6.13, 26.85], [0.53, 7.69, 26.0], [2.94, 9.19, 43.37], [3.4, 1.46, 42.44], [4.61, 9.2, 41.62], [2.17, 1.47, 41.12], [1.14, 9.19, 40.22], [0.38, 1.47, 39.34], [2.71, 9.19, 38.9], [3.51, 1.47, 37.99], [4.39, 9.2, 37.1], [2.07, 1.47, 36.66], [1.2, 9.19, 35.77], [0.32, 1.46, 34.87], [2.64, 9.19, 34.44], [3.51, 1.47, 33.54], [4.39, 9.2, 32.65], [2.07, 1.47, 32.21], [1.2, 9.19, 31.32], [0.37, 1.47, 30.42], [2.67, 9.19, 29.97], [3.47, 1.48, 29.1], [4.49, 9.19, 28.25], [2.28, 1.48, 27.68], [1.09, 9.19, 26.94], [0.53, 1.42, 26.0]], "largest_force_eV_per_A": 0.05}, "run_times": ["structure search with the learned potential PET-MAD and D3 (96 atoms): 137 s on 16 vCPUs (AMD EPYC).", "r²SCAN+rVV10 potentials and edges of a bulk crystal in our DFT code, 2 runs (2 to 6 atoms): 4 s each on 16 vCPUs (AMD EPYC).", "HSE06 band edges of a bulk crystal in our DFT code, 2 runs (2 to 6 atoms): 5 to 6 s each on 16 vCPUs (AMD EPYC).", "r²SCAN+rVV10 relaxation of a slab in our DFT code, 3 runs (24 to 96 atoms): 9 to 183 s each on 16 vCPUs (AMD EPYC).", "r²SCAN+rVV10 single point of a slab in our DFT code, 3 runs (24 to 96 atoms): 10 to 50 s each on 16 vCPUs (AMD EPYC)."]}